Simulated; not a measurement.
{"material": "F-43m AlAs(110) on F-43m InSb(110)", "family": "junctions of semiconductors and insulators", "design": {"substrate": "InSb", "film": "AlAs", "fit": 1}, "method": "One abrupt interface between two stoichiometric slabs in vacuum, at 0 K, with the film strained to the substrate. Indices are on the axes of each space group's standard setting. Each crystal was relaxed beforehand in r²SCAN+rVV10 in VASP. The learned potential PET-MAD ranked its faces and endings, and with D3 chose the arrangement, and but for magnetic metals and some other magnets set the film's thinning and inner displacements and each slab's far face, which DFT holds as they are. r²SCAN+rVV10 in our DFT code (PAW, 480 eV, dipole correction) relaxed up to 6 Å on each side of the interface, and the same atoms of each slab alone, for up to three pairs of endings. The values are those of the pair with the highest work of separation less the cost of its two cuts, which is the potential's less what the bare slabs gain in DFT. Band edges are those of the unstrained bulk crystals in HSE06, plus any spin–orbit shift from r²SCAN in VASP, lined up by the atoms' potentials in each slab's middle, and followed to the interface along any field there.", "check_against_measurements": {"summary": "The valence offsets were compared with published measurements on 103 pairs, whatever face was measured, and the conduction offsets on 40, many of them derived from measured gaps. They were 0.91 and 0.93 eV off (root mean square). Half of the valence offsets were within 0.38 eV, but 19 missed by over 1 eV, and the worst by 3.9 eV. Sorted afterwards, those with a face that is said to be made neutral by a partly filled plane, or with a warning of a field, did no better than predicting no change, and those with a gap of over 6 eV were about 1.2 eV off. The work and the dipole are unchecked. About a fifth of the library was added after this comparison: most of its magnets, ordered alloys and semimetals, every crystal of over 24 atoms, and those with Pr, Nd or a noble gas.", "properties": {"valence offset": {"bar": "missed, with a mean error in a change of 0.92 eV, against a bar of 0.35 and 1.76 for predicting no change", "least_change_taken_as_resolved": "0.95 eV"}, "conduction offset": {"bar": "missed, with a mean error in a change of 0.70 eV, against a bar of 0.35 and 1.42 for predicting no change", "least_change_taken_as_resolved": "0.95 eV"}}}, "known_limit": "Our DFT code often warns that a k-mesh, which is shifted off Γ, lacks the crystal's symmetry. For 107 bulk crystals with that warning, the HSE06 gaps were within 0.1 eV of VASP's. Its effect on the slabs is untested.", "warnings": ["Nothing tests how far the two crystals would react in time, or whether this interface could be grown. Other faces, endings or oxygen contents can give very different values."], "caution": "Some of these results are doubtful; see the notes after them.", "substrate": {"formula": "InSb", "space_group": "F-43m", "lattice_lengths_A": [6.528, 6.528, 6.528], "face": "(110)", "cells_in_the_ending": 1, "outer_planes_before_relaxing": "InSb, InSb at 2.3 Å", "on_the_relaxed_bare_face": "each element's outermost atom lies at a depth of 0.0 Å for Sb and 0.8 Å for In", "hse06_gap_eV": 0.09, "r2scan_rvv10_gap_without_spin_orbit_coupling_eV": 0.09, "spin_orbit_coupling_included": true, "bare_ionisation_energy_eV": 4.59, "bare_electron_affinity_eV": 4.5}, "film": {"formula": "AlAs", "space_group": "F-43m", "lattice_lengths_A": [5.667, 5.667, 5.667], "face": "(110)", "cells_in_the_ending": 1, "outer_planes_before_relaxing": "AlAs, AlAs at 2.0 Å", "on_the_relaxed_bare_face": "each element's outermost atom lies at a depth of 0.0 Å for As and 0.7 Å for Al", "note": "The lattice lengths are the unstrained crystal's, and the bare levels the strained film's.", "hse06_gap_eV": 1.98, "r2scan_rvv10_gap_without_spin_orbit_coupling_eV": 1.76, "spin_orbit_coupling_included": true, "bare_ionisation_energy_eV": 5.75, "bare_electron_affinity_eV": 3.77}, "fit": "4 cells of AlAs(110) on 3 of InSb(110), with [1-10] along [1-1-2], in 90.4 Å² and 132 atoms; the film is strained by −0.2% and −0.2% in the plane and +0.2% along its normal", "values": {"valence_offset_eV": -0.95, "conduction_offset_eV": 0.94, "work_of_separation_J_per_m2": 0.65, "shortest_distance_across_A": 2.67, "interface_dipole_eV": 0.21, "alignment": "straddling (type I), with the lower conduction edge in InSb and the higher valence edge in InSb"}, "standard_errors": {}, "definitions": {"valence_offset_eV": "The film's valence edge less the substrate's.", "conduction_offset_eV": "The film's conduction edge less the substrate's.", "work_of_separation_J_per_m2": "The energy to part the interface into two relaxed slabs, with the film still strained.", "shortest_distance_across_A": "The shortest distance between an atom of the substrate and one of the film.", "interface_dipole_eV": "How far joining raises the film's levels against the substrate's, from where a common vacuum level puts them."}, "search": ["the learned potential PET-MAD, with D3's dispersion, relaxed 32 placings, and has a work of separation of 0.65 J/m² for this one", "InSb ends, before relaxing and in one cell of its face, in InSb, InSb at 2.3 Å", "AlAs ends, before relaxing and in one cell of its face, in AlAs, AlAs at 2.0 Å"], "other_endings": [], "bonding": "shortest distance across 2.67 Å (As–Sb, the film's atom first); contacts within 1.17 times their covalent radii and 0.7 Å of both atoms' shortest: As–Sb 1.1 per nm² at 2.67 Å, As–In 2.2 per nm² at 2.67–2.91 Å, Al–In 1.1 per nm² at 2.67 Å, Al–Sb 2.2 per nm² at 2.70 Å", "structure": {"cell_A": [[4.616, 6.528, 0.0], [-9.231, 6.528, 0.0], [0.0, 0.0, 53.76]], "symbols": "In Sb In Sb In Sb In Sb In Sb In Sb In Sb In Sb In Sb In Sb In Sb In Sb In Sb In Sb In Sb In Sb In Sb In Sb In Sb In Sb In Sb In Sb In Sb In Sb In Sb In Sb In Sb In Sb In Sb In Sb Al As Al As Al As Al As Al As Al As Al As Al As Al As Al As Al As Al As Al As Al As Al As Al As Al As Al As Al As Al As Al As Al As Al As Al As Al As Al As Al As Al As Al As Al As Al As Al As Al As Al As Al As Al As", "substrate_atoms": 60, "positions_from_the_learned_potential_A": [[-2.31, 10.26, 7.91], [-4.62, 11.63, 7.1], [-4.61, 6.47, 9.6], [-2.3, 8.11, 9.69], [-2.31, 9.79, 11.97], [-4.62, 11.42, 11.97], [-4.62, 6.53, 14.27], [-2.31, 8.16, 14.27], [-2.31, 9.79, 16.58], [-4.62, 11.42, 16.58], [-4.62, 6.53, 18.89], [-2.31, 8.16, 18.89], [-2.31, 9.79, 21.2], [-4.62, 11.42, 21.2], [-4.62, 6.53, 23.51], [-2.31, 8.16, 23.51], [-2.41, 9.97, 25.75], [-4.67, 11.63, 25.96], [-4.39, 6.43, 28.06], [-2.13, 8.08, 27.84], [2.3, 3.73, 7.91], [0.0, 5.1, 7.1], [-4.61, 13.0, 9.6], [-6.92, 8.11, 9.69], [2.31, 3.26, 11.97], [-0.0, 4.9, 11.97], [0.0, 0.0, 14.27], [-6.92, 8.16, 14.27], [-6.92, 9.79, 16.58], [-0.0, 4.9, 16.58], [0.0, 0.0, 18.89], [-6.92, 8.16, 18.89], [2.31, 3.26, 21.2], [-0.0, 4.9, 21.2], [0.0, 0.0, 23.51], [-6.92, 8.16, 23.51], [-6.78, 9.78, 25.79], [0.03, 4.72, 25.7], [-0.2, 0.54, 28.19], [-6.65, 8.04, 28.01], [-2.31, 3.73, 7.91], [-4.62, 5.1, 7.1], [0.01, 6.47, 9.6], [2.31, 8.11, 9.69], [-2.31, 3.26, 11.97], [-4.62, 4.9, 11.97], [0.0, 6.53, 14.27], [-2.31, 1.63, 14.27], [-2.31, 3.26, 16.58], [-4.62, 4.9, 16.58], [0.0, 6.53, 18.89], [2.31, 8.16, 18.89], [-2.31, 3.26, 21.2], [-4.62, 4.9, 21.2], [0.0, 6.53, 23.51], [-2.31, 1.63, 23.51], [-2.36, 3.25, 25.77], [-4.61, 4.88, 25.75], [-0.04, 6.03, 28.14], [1.85, 8.18, 28.05], [-1.92, 6.26, 45.97], [2.91, 5.3, 46.66], [1.91, 6.0, 44.54], [-0.4, 5.19, 44.42], [-1.57, 6.02, 42.42], [3.03, 5.21, 42.46], [1.9, 6.01, 40.43], [-0.41, 5.2, 40.43], [-1.56, 6.01, 38.42], [3.05, 5.2, 38.42], [1.9, 6.01, 36.42], [-0.41, 5.2, 36.42], [-1.56, 6.04, 34.44], [3.08, 5.2, 34.38], [1.96, 6.0, 32.34], [-0.36, 5.2, 32.5], [-1.4, 5.96, 30.45], [3.05, 5.22, 30.23], [-6.53, 9.53, 45.97], [-1.7, 8.56, 46.66], [-2.7, 9.27, 44.54], [-5.02, 8.46, 44.42], [-6.19, 9.28, 42.42], [-1.59, 8.48, 42.46], [-2.72, 9.27, 40.43], [-5.02, 8.46, 40.43], [-6.18, 9.27, 38.42], [-1.56, 8.46, 38.42], [-2.72, 9.27, 36.42], [-5.02, 8.46, 36.42], [-6.15, 9.27, 34.38], [-1.63, 8.48, 34.37], [-2.78, 9.27, 32.32], [-5.07, 8.46, 32.29], [-6.45, 9.28, 30.38], [-1.48, 8.45, 30.4], [-4.22, 3.0, 45.97], [0.61, 2.03, 46.66], [-0.39, 2.74, 44.54], [-2.71, 1.93, 44.42], [-3.88, 2.76, 42.42], [0.72, 1.95, 42.46], [-0.41, 2.75, 40.43], [-2.72, 1.93, 40.43], [-3.87, 2.75, 38.42], [0.74, 1.93, 38.42], [-0.41, 2.75, 36.42], [-2.72, 1.93, 36.42], [0.69, 9.27, 34.43], [0.77, 1.92, 34.46], [-0.55, 2.78, 32.61], [1.81, 8.45, 32.42], [-3.76, 2.76, 30.3], [0.45, 2.04, 30.59], [-8.84, 6.26, 45.97], [-4.01, 5.3, 46.66], [-5.01, 6.0, 44.54], [-7.32, 5.19, 44.42], [-8.5, 6.02, 42.42], [-3.89, 5.21, 42.46], [-5.02, 6.01, 40.43], [-7.33, 5.2, 40.43], [-8.48, 6.01, 38.42], [-3.87, 5.2, 38.42], [-5.02, 6.01, 36.42], [-7.33, 5.2, 36.42], [-8.46, 6.0, 34.45], [-3.86, 5.2, 34.4], [-4.91, 6.02, 32.34], [-7.21, 5.16, 32.49], [-4.21, 12.76, 31.13], [-3.75, 5.2, 30.33]], "relaxed_positions_A": [[-2.31, 10.26, 7.91], [-4.62, 11.63, 7.1], [-4.61, 6.47, 9.6], [-2.3, 8.11, 9.69], [-2.31, 9.79, 11.97], [-4.62, 11.42, 11.97], [-4.62, 6.53, 14.27], [-2.31, 8.16, 14.27], [-2.31, 9.79, 16.58], [-4.62, 11.42, 16.58], [-4.62, 6.53, 18.89], [-2.31, 8.16, 18.89], [-2.31, 9.79, 21.2], [-4.62, 11.42, 21.2], [-4.62, 6.53, 23.51], [-2.31, 8.16, 23.51], [-2.4, 9.97, 25.74], [-4.66, 11.64, 25.96], [-4.4, 6.42, 28.06], [-2.14, 8.09, 27.85], [2.3, 3.73, 7.91], [0.0, 5.1, 7.1], [-4.61, 13.0, 9.6], [-6.92, 8.11, 9.69], [2.31, 3.26, 11.97], [0.0, 4.9, 11.97], [0.0, 0.0, 14.27], [-6.92, 8.16, 14.27], [-6.92, 9.79, 16.58], [0.0, 4.9, 16.58], [0.0, 0.0, 18.89], [-6.92, 8.16, 18.89], [2.31, 3.26, 21.2], [0.0, 4.9, 21.2], [0.0, 0.0, 23.51], [-6.92, 8.16, 23.51], [-6.77, 9.8, 25.76], [0.03, 4.72, 25.7], [-0.16, 0.59, 28.14], [-6.63, 8.09, 28.01], [-2.31, 3.73, 7.91], [-4.62, 5.1, 7.1], [0.01, 6.47, 9.6], [2.31, 8.11, 9.69], [-2.31, 3.26, 11.97], [-4.62, 4.9, 11.97], [0.0, 6.53, 14.27], [-2.31, 1.63, 14.27], [-2.31, 3.26, 16.58], [-4.62, 4.9, 16.58], [0.0, 6.53, 18.89], [2.31, 8.16, 18.89], [-2.31, 3.26, 21.2], [-4.62, 4.9, 21.2], [0.0, 6.53, 23.51], [-2.31, 1.63, 23.51], [-2.37, 3.23, 25.78], [-4.6, 4.88, 25.74], [-0.04, 6.01, 28.15], [1.86, 8.17, 28.06], [-1.92, 6.26, 46.01], [2.91, 5.29, 46.7], [1.91, 6.0, 44.57], [-0.4, 5.19, 44.45], [-1.57, 6.02, 42.45], [3.03, 5.21, 42.49], [1.9, 6.0, 40.47], [-0.41, 5.19, 40.47], [-1.56, 6.0, 38.46], [3.05, 5.19, 38.46], [1.9, 6.0, 36.45], [-0.41, 5.19, 36.45], [-1.56, 6.03, 34.46], [3.07, 5.2, 34.42], [1.95, 5.99, 32.36], [-0.36, 5.18, 32.53], [-1.38, 5.95, 30.46], [3.0, 5.22, 30.23], [-6.53, 9.52, 46.01], [-1.7, 8.55, 46.7], [-2.7, 9.26, 44.57], [-5.02, 8.45, 44.45], [-6.19, 9.28, 42.45], [-1.59, 8.47, 42.49], [-2.72, 9.27, 40.47], [-5.03, 8.45, 40.47], [-6.18, 9.27, 38.46], [-1.56, 8.45, 38.46], [-2.72, 9.27, 36.45], [-5.03, 8.45, 36.45], [-6.15, 9.26, 34.4], [-1.63, 8.47, 34.4], [-2.77, 9.26, 32.35], [-5.07, 8.45, 32.32], [-6.45, 9.29, 30.42], [-1.47, 8.45, 30.4], [-4.22, 2.99, 46.01], [0.6, 2.03, 46.7], [-0.4, 2.73, 44.57], [-2.71, 1.92, 44.45], [-3.88, 2.75, 42.45], [0.72, 1.94, 42.49], [-0.41, 2.74, 40.47], [-2.72, 1.93, 40.47], [-3.87, 2.74, 38.46], [0.74, 1.93, 38.46], [-0.41, 2.74, 36.45], [-2.72, 1.93, 36.45], [0.68, 9.27, 34.45], [0.77, 1.92, 34.5], [-0.55, 2.75, 32.62], [1.79, 8.44, 32.45], [-3.75, 2.75, 30.31], [0.46, 2.03, 30.59], [-8.84, 6.26, 46.01], [-4.01, 5.29, 46.7], [-5.01, 6.0, 44.57], [-7.33, 5.19, 44.45], [-8.5, 6.02, 42.45], [-3.89, 5.21, 42.49], [-5.02, 6.0, 40.47], [-7.33, 5.19, 40.47], [-8.49, 6.0, 38.46], [-3.87, 5.19, 38.46], [-5.02, 6.0, 36.45], [-7.33, 5.19, 36.45], [-8.47, 6.0, 34.47], [-3.87, 5.19, 34.43], [-4.92, 6.02, 32.36], [-7.23, 5.16, 32.49], [-4.22, 12.75, 31.11], [-3.75, 5.2, 30.35]], "largest_force_eV_per_A": 0.028}, "notes_on_the_results": {"warnings": ["r²SCAN inverts InSb's bands, at least with spin–orbit coupling, so its shifts are those of its p and s levels at Γ, which were told apart once beforehand. Its edges are less sure for that."]}, "run_times": ["structure search with the learned potential PET-MAD and D3 (132 atoms): 144 s on 16 vCPUs (Intel Xeon).", "r²SCAN+rVV10 potentials and edges of a bulk crystal in our DFT code, 2 runs (2 atoms): 4 to 5 s each on 16 vCPUs (AMD EPYC).", "HSE06 band edges of a bulk crystal in our DFT code, 2 runs (2 atoms): 6 s each on 16 vCPUs (AMD EPYC).", "r²SCAN+rVV10 relaxation of a slab in our DFT code, 3 runs (60 to 132 atoms): 41 to 321 s each on 16 vCPUs (AMD EPYC, Intel Xeon).", "r²SCAN+rVV10 single point of a slab in our DFT code, 3 runs (60 to 132 atoms): 35 to 140 s each on 16 vCPUs (AMD EPYC)."]}